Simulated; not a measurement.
{"formula": "CmCu2P2", "space_group": "P-3m1", "property": "Bader charges", "method": {"name": "r²SCAN, with Bader's analysis of the density", "program": "our DFT code", "known_error": "In our tests on over 100 crystals, our DFT code's and VASP's mean charges of an element differed by 0.01 e in the median, and by about 0.3 e at most, in perchlorates, where our DFT code's match a calculation with all the electrons."}, "notes": ["A Bader charge is not an oxidation state: in a salt it's usually smaller, and in an alloy it also counts how the atoms share the space.", "Our own script averages the atoms' charges, and gives any maximum of the density on a bond between two like atoms of a non-metal or metalloid to those atoms.", "Electrons between the atoms, as in an electride, count as an atom's unless the density has a maximum there.", "The values leave out spin–orbit coupling.", "The remaining notes are on the crystal's structure and ground state.", "Nearly all the compounds of Cm from which the hull is built are copies of like elements' compounds, so a missing competing phase is likelier than usual.", "r²SCAN can choose the wrong magnetic order in a metal."], "values": {"mean_charges_e": {"Cm": 1.54, "Cu": 0.28, "P": -1.05}, "mean_basin_volumes_Å3": {"Cm": 18.9, "Cu": 13.0, "P": 20.5}}, "structure": {"cell": {"a": 3.912, "c": 6.48}, "sites": [["Cm", "1a", 0, 0, 0], ["Cu", "2d", "1/3", "2/3", 0.369], ["P", "2d", "1/3", "2/3", 0.7321]], "relaxed_in": "r²SCAN", "starting_structure": "a guess, made by putting other elements into another crystal's structure, with its cell estimated from like compounds, by learned potentials and a fit to DFT's volumes"}, "ground_state": {"method": "r²SCAN", "program": "our DFT code", "energy_above_hull_meV_per_atom": 0, "magnetic_order": "ferromagnetic"}, "run_times": {"this_property": ["Our DFT code, r²SCAN single point with Bader charges (5 atoms, 1,536 k-points, spin-polarised): 70 s on 4 vCPUs (Intel Xeon)."]}}